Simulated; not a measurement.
{"formula": "Sr3GeO", "space_group": "Imma", "property": "Seebeck coefficient against doping and temperature", "of": {"carriers": "electrons"}, "method": {"name": "Boltzmann equation at a constant relaxation time, on HSE06's bands with spin–orbit coupling, as our own script fitted them to its levels and r²SCAN's", "program": "The DFT code and BoltzTraP2 26.3.1", "known_error": "In our tests on 16 doped crystals with gaps under 1 eV in r²SCAN, it missed 66 measured coefficients by 20 μV/K in the median, and nine in ten by under 70."}, "notes": ["BoltzTraP2 interpolated the bands from 150 k-points that symmetry leaves distinct, and misses further points near the edges by about 3 meV.", "The undoped values hang on the gap, and the coefficient above all on the assumption that electrons and holes have the same relaxation time. At 300 and 600 K they hold only for a perfect crystal, since a real one's defects can outnumber so few carriers. At 300 K the coefficient can be tens of μV/K off, since the sums count no state over 18 kT from the Fermi level.", "Each mass is that of one parabolic band with as many electrons and the same conductivity or Seebeck coefficient. Those are of the electrons alone, and count the undoped crystal's own among them.", "The values without an axis are for grains of all orientations side by side.", "While one sign of carrier conducts, the coefficient depends on how the relaxation time changes with energy, and not on its length. The second set of values has scattering in proportion to the density of states, which in doped crystals missed measurements by more, nearly always falling short, and sometimes had the wrong sign.", "The highest power factor is sought among the dopings of 10¹⁷ to 10²¹ per cm³ that give the coefficient the carriers' own sign, and leave the Fermi level within 0.5 eV of the gap.", "Doping only moves the Fermi level in the static crystal's bands, which is crude at 10²¹ per cm³. Phonon drag and polarons are left out, and whether the crystal can be so doped or so heated isn't calculated.", "The remaining notes are on the crystal's structure and ground state.", "A measured crystal that otherwise matches it is reported with a distortion to a lower symmetry, which the calculated one lacks."], "caution": "Some of these results are doubtful; see the notes after them.", "values": {"net_doping_per_cm3": [1e+18, 1e+19, 1e+20, 1e+21], "seebeck_coefficient_microvolt_per_K": {"300 K": [-369, -187, -63, null], "600 K": [-467, -280, -118, null], "900 K": [-214, -331, -163, null]}, "seebeck_coefficient_with_scattering_by_density_of_states_microvolt_per_K": {"300 K": [-283, -120, -27, null], "600 K": [-388, -206, -61, null], "900 K": [-152, -254, -95, null]}, "seebeck_coefficient_by_axis_microvolt_per_K": {"a": {"300 K": [-379, -193, -62, null], "600 K": [-472, -282, -117, null], "900 K": [-245, -333, -163, null]}, "b": {"300 K": [-349, -174, -65, null], "600 K": [-460, -275, -120, null], "900 K": [-184, -328, -165, null]}, "c": {"300 K": [-379, -192, -63, null], "600 K": [-470, -282, -117, null], "900 K": [-210, -330, -162, null]}}, "conductivity_over_relaxation_time_1e18_per_ohm_m_s": {"300 K": [0.13, 1.2, 9.0, null], "600 K": [0.1, 1.0, 8.3, null], "900 K": [0.18, 0.87, 7.5, null]}, "conductivity_over_relaxation_time_by_axis_1e18_per_ohm_m_s": {"a": {"300 K": [0.13, 1.2, 9.7, null], "600 K": [0.11, 1.1, 8.9, null], "900 K": [0.19, 0.93, 8.1, null]}, "b": {"300 K": [0.13, 1.1, 7.8, null], "600 K": [0.096, 0.91, 7.4, null], "900 K": [0.17, 0.79, 6.8, null]}, "c": {"300 K": [0.12, 1.2, 9.4, null], "600 K": [0.11, 1.0, 8.7, null], "900 K": [0.19, 0.9, 7.8, null]}}, "undoped_seebeck_coefficient_microvolt_per_K": {"300 K": 4, "600 K": 0, "900 K": 3}, "undoped_seebeck_coefficient_with_scattering_by_density_of_states_microvolt_per_K": {"300 K": 334, "600 K": 102, "900 K": 24}, "undoped_seebeck_coefficient_by_axis_microvolt_per_K": {"a": {"300 K": -2, "600 K": -46, "900 K": -40}, "b": {"300 K": -192, "600 K": 16, "900 K": 42}, "c": {"300 K": 159, "600 K": 28, "900 K": 6}}, "undoped_conductivity_over_relaxation_time_1e18_per_ohm_m_s": {"300 K": 1.6e-05, "600 K": 0.013, "900 K": 0.16}, "undoped_conductivity_over_relaxation_time_by_axis_1e18_per_ohm_m_s": {"a": {"300 K": 1.6e-05, "600 K": 0.013, "900 K": 0.16}, "b": {"300 K": 1.4e-05, "600 K": 0.012, "900 K": 0.15}, "c": {"300 K": 1.8e-05, "600 K": 0.014, "900 K": 0.17}}, "undoped_carriers_of_each_sign_per_cm3": {"300 K": 60000000000000.0, "600 K": 6.1e+16, "900 K": 9.2e+17}, "fermi_level_above_the_conduction_band_bottom_eV": {"300 K": [-0.04, 0.03, 0.17, null], "600 K": [-0.15, -0.02, 0.15, null], "900 K": [-0.25, -0.1, 0.12, null]}, "conductivity_mass_in_electron_masses": {"300 K": [0.22, 0.24, 0.31, null], "600 K": [0.27, 0.28, 0.34, null], "900 K": [0.32, 0.33, 0.37, null]}, "seebeck_mass_in_electron_masses": {"300 K": [0.38, 0.4, 0.46, null], "600 K": [0.43, 0.43, 0.47, null], "900 K": [0.46, 0.47, 0.5, null]}, "highest_power_factor_over_relaxation_time_1e10_W_per_m_K2_s": {"300 K": 4.5, "600 K": 12, "900 K": 20}, "doping_at_that_power_factor_per_cm3": {"300 K": 2e+19, "600 K": 7e+19, "900 K": 1e+20}, "seebeck_coefficient_at_that_power_factor_microvolt_per_K": {"300 K": -131, "600 K": -140, "900 K": -144}, "gap_of_these_bands_eV": 0.56}, "structure": {"cell": {"a": 7.086, "b": 10.046, "c": 7.129}, "sites": [["Sr", "4e", 0, 0.25, 0.061], ["Sr", "8g", 0.25, 0.5316, 0.25], ["Ge", "4e", 0, 0.25, 0.5044], ["O", "4a", 0, 0, 0]], "relaxed_in": "r²SCAN+rVV10", "starting_structure": "a guess, made by putting other elements into another crystal's structure, and relaxing or resizing it with learned potentials"}, "ground_state": {"method": "r²SCAN+rVV10", "program": "dft", "energy_above_hull_meV_per_atom": 0, "magnetic_order": "none"}, "notes_on_the_results": {"notes": ["The bands are r²SCAN's, corrected by a fit to HSE06's own levels at 42 k-points. Near the edges the fit misses a point that is left out of it by about 4 meV, on average.", "The bands have a gap of 0.56 eV, against a gap of 0.39 eV in r²SCAN with spin–orbit coupling. HSE06 was made self-consistent on a thin k-mesh, which can widen a narrow gap by about 0.05 eV.", "Within 0.3 eV of their bottom, the conduction bands have minima at Γ (one valley) and at Γ (one valley, 0.02 eV higher).", "The undoped crystal's own electrons and holes change the coefficient by 10 μV/K or more up to 10¹⁸ per cm³ at 900 K, and the second set's often at heavier doping and lower temperature too. Those values hang on the gap, and on giving electrons and holes the same relaxation time.", "A null Seebeck coefficient at one doping is where the Fermi level would lie over 0.5 eV beyond the gap, which wasn't calculated.", "The remaining notes are on the crystal's structure and ground state.", "In r²SCAN+rVV10, a gap as narrow as this crystal's is often half the real one, or less."]}, "run_times": {"this_property": ["r²SCAN single point, 2 runs (10 atoms): 5 s (48 k-points) and 22 s (144 k-points) on 4 vCPUs.", "r²SCAN single point with band energies (10 atoms, 108 k-points, bands at 98 k-points): 10 s on 16 vCPUs (AMD EPYC).", "r²SCAN single point with band energies (10 atoms, 108 k-points, bands at 5 k-points): 16 s on 4 vCPUs (Intel Xeon).", "r²SCAN+SOC single point with band energies, 5 runs (10 atoms, 4×4×4 k-mesh): from 9 s (bands at 6 k-points) to 23 s (bands at 40 k-points) on 16 vCPUs (AMD EPYC), summing to 89 s.", "Gaussian-process model of a hybrid's correction to the bands, 3 runs: 1 s each on 4 vCPUs (Intel Xeon), summing to 3 s.", "HSE06+SOC single point with band energies, 2 runs (10 atoms, 16 k-points, light settings): 83 s (bands at 16 k-points) and 95 s (bands at 20 k-points) on 16 vCPUs (AMD EPYC).", "BoltzTraP2, band interpolation and Boltzmann transport (10 atoms, 15 bands, 150 irreducible k-points): 9 s on 4 vCPUs (Intel Xeon).", "BoltzTraP2, band interpolation and search for valleys (10 atoms, 15 bands, 150 irreducible k-points): 7 s on 4 vCPUs (Intel Xeon).", "Together these used 78 vCPU-minutes."]}}